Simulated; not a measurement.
{"series": "Clusters of 2 atoms on bare Si(100), with buckled dimers (p(2×2))", "what_changes": "the metal", "about": "These values are gathered from the members' own records, and the series may have further members that aren't given here. A pair of members is compared in the methods that have both. The methods disagree on it if two put it in opposite orders, each by more than any stated margin, and it's otherwise too close to tell if one is within that margin. Signs are counted likewise. A percentage is null where the mean size is within the margin. Agreement between methods doesn't show that they're right.", "quantities": [{"quantity": "binding per atom, against lone adatoms, in eV", "methods_and_checks": ["Slab DFT in our DFT code, on the lowest flat and heaped clusters that a search with learned potentials and DFT found. Each semilocal method relaxed those, and any hybrid's or VASP's values are single points. A positive binding is a gain. One that breaks or much stretches a bond of the slab counts as reacted, and is used only where no other was found, or where most clusters react. A cluster is heaped if an atom sits on top of others, or stands over 1.2 Å above one and clearly further from the slab, so an upright one counts. Any other is called flat, and can be tilted, puckered or even three-dimensional. Either may be a saddle. This method missed our own marks against measurements. In r²SCAN+rVV10, dimers' binding on metals had a median error of 47% (0.09 eV; always guessing the measured median gives 34%), too strong in 6 of 14, with the right sign in 10 of 11 changes over 0.1 eV. Lone atoms' binding, nearly all on metals, had a median error of 26% (0.53 eV; always guessing the measured median gives 15%), too strong in 21 of 26, with the right sign in 48 of 62 changes over 0.1 eV. Whether the flat cluster of six is the lower gave the observed wetting in 50 of 59 pairs, and wrongly said 'wets' in 9 and 'does not wet' in 0, while guessing that metals alone are wetted gets 50. No nitride, silica or passivated face was among these. The search can miss a form's lowest cluster, and the slab, its mesh or a sheet's cell can be too small. A search of twice the effort from another seed, on 25 random pairs whose surface mostly stays intact, ended over 0.1 eV lower for 8 of 129 structures and as much higher for 1 (by at most 1.2 eV, or 11% of that one's binding against free atoms). It found 6 forms that the first hadn't, and missed 3. With a denser mesh (and a metal one layer thicker) or a wider sheet, the binding per atom of 12 clusters of four against free atoms moved by at most 0.09 eV (2%). Heaped less flat moved by at most 0.11 eV (10% of its mean size), but for one case whose new search missed the lowest heap, by 2.0 eV."], "members": [{"member": "Ag", "note": "In PBEsol its lone adatom is another, from a wider search. Its own record lists doubts.", "r²SCAN+rVV10": 0.09, "PBEsol": 0.03, "rev-vdW-DF2": 0.09, "HSE06+D3(BJ)": 0.07}, {"member": "Al", "note": "In rev-vdW-DF2 its lone adatom is another, from a wider search. Its own record lists doubts.", "r²SCAN+rVV10": 0.65, "PBEsol": 0.4, "rev-vdW-DF2": 0.46, "HSE06+D3(BJ)": 0.67}, {"member": "Au", "note": "Its own record lists doubts.", "r²SCAN+rVV10": 0.06, "PBEsol": 0.06, "rev-vdW-DF2": 0.05, "HSE06+D3(BJ)": 0.06}, {"member": "Bi", "note": "In PBEsol its lone adatom is another, from a wider search. Its own record lists doubts.", "r²SCAN+rVV10": 0.71, "PBEsol": 0.71, "rev-vdW-DF2": 0.78, "HSE06+D3(BJ)": 0.75}, {"member": "Co", "note": "The cluster that the energies use lies wholly beneath the slab's top layer, so they say nothing of how the metal binds to this surface or wets it. A reacted structure lies 0.9 eV lower in r²SCAN+rVV10. Its own record lists doubts.", "r²SCAN+rVV10": -0.92, "rev-vdW-DF2": -0.9, "HSE06+D3(BJ)": -0.48}, {"member": "Cu", "note": "In r²SCAN+rVV10 the lone adatom has sunk into the surface, while 2 of the 2 atoms of the cluster that the energies use lie over 1.5 Å higher. So its bindings against lone adatoms include the cost of bringing those up, and don't say how atoms bind when they meet on top of the surface. Its heaped form reaches 2.4 Å deeper than the flat one, into the surface or a hollow of it, and so isn't a mound on top. In HSE06+D3(BJ) a structure is from another search. Its own record lists doubts.", "r²SCAN+rVV10": -0.02, "PBEsol": -0.38, "rev-vdW-DF2": 0.05, "HSE06+D3(BJ)": 0.18}, {"member": "In", "note": "In rev-vdW-DF2 its lone adatom is another, from a wider search. Its own record lists doubts.", "r²SCAN+rVV10": 0.42, "PBEsol": 0.01, "rev-vdW-DF2": 0.05, "HSE06+D3(BJ)": 0.39}, {"member": "Ir", "note": "The surface reacts, and a lower structure may well have been missed.", "r²SCAN+rVV10": 0.05, "rev-vdW-DF2": 0.02, "HSE06+D3(BJ)": 0.13}, {"member": "Mg", "note": "In PBEsol and rev-vdW-DF2 a structure is from another search. Its own record lists doubts.", "r²SCAN+rVV10": -0.07, "PBEsol": -0.03, "rev-vdW-DF2": -0.14, "HSE06+D3(BJ)": -0.07}, {"member": "Mn", "note": "In r²SCAN+rVV10 the lone adatom has sunk into the surface, while 2 of the 2 atoms of the cluster that the energies use lie over 1.5 Å higher. So its bindings against lone adatoms include the cost of bringing those up, and don't say how atoms bind when they meet on top of the surface. Its heaped form reaches 2.7 Å deeper than the flat one, into the surface or a hollow of it, and so isn't a mound on top. In HSE06+D3(BJ) a structure is from another search. Its own record lists doubts.", "r²SCAN+rVV10": -0.24, "PBEsol": -1.66, "rev-vdW-DF2": -1.0, "HSE06+D3(BJ)": 0.36}, {"member": "Mo", "note": "Its own record lists doubts.", "r²SCAN+rVV10": 0.46, "PBEsol": -0.1, "rev-vdW-DF2": 0.12, "HSE06+D3(BJ)": 0.7}, {"member": "Nb", "note": "A reacted structure lies 0.6 eV lower in r²SCAN+rVV10. In rev-vdW-DF2 its lone adatom is another, from a wider search. Its own record lists doubts.", "r²SCAN+rVV10": 0.03, "PBEsol": -0.22, "rev-vdW-DF2": -0.09, "HSE06+D3(BJ)": 0.21}, {"member": "Pd", "note": "Its own record lists doubts.", "r²SCAN+rVV10": 0.0, "PBEsol": -0.03, "rev-vdW-DF2": 0.04, "HSE06+D3(BJ)": -0.05}, {"member": "Pt", "note": "The cluster that the energies use lies wholly beneath the slab's top layer, so they say nothing of how the metal binds to this surface or wets it. The surface reacts, and a lower structure may well have been missed.", "r²SCAN+rVV10": 0.03, "PBEsol": -0.03, "rev-vdW-DF2": 0.08, "HSE06+D3(BJ)": 0.09}, {"member": "Re", "note": "The cluster that the energies use lies wholly beneath the slab's top layer, so they say nothing of how the metal binds to this surface or wets it. The surface reacts, and a lower structure may well have been missed.", "r²SCAN+rVV10": -1.12, "PBEsol": -1.06, "HSE06+D3(BJ)": -0.85}, {"member": "Rh", "note": "The cluster that the energies use lies wholly beneath the slab's top layer, so they say nothing of how the metal binds to this surface or wets it. In PBEsol its lone adatom is another, from a wider search. The surface reacts, and a lower structure may well have been missed.", "r²SCAN+rVV10": 0.42, "PBEsol": 0.4, "rev-vdW-DF2": 0.48, "HSE06+D3(BJ)": 0.47}, {"member": "Ru", "note": "The cluster that the energies use lies wholly beneath the slab's top layer, so they say nothing of how the metal binds to this surface or wets it. The surface reacts, and a lower structure may well have been missed.", "r²SCAN+rVV10": -0.78, "PBEsol": -0.8, "rev-vdW-DF2": -0.7, "HSE06+D3(BJ)": -0.53}, {"member": "Sb", "note": "In PBEsol and rev-vdW-DF2 its lone adatom is another, from a wider search. Its own record lists doubts.", "r²SCAN+rVV10": 0.76, "PBEsol": 0.67, "rev-vdW-DF2": 0.75, "HSE06+D3(BJ)": 0.8}, {"member": "Sn", "note": "In rev-vdW-DF2 its lone adatom is another, from a wider search. Its own record lists doubts.", "r²SCAN+rVV10": 0.29, "PBEsol": 0.22, "rev-vdW-DF2": 0.21, "HSE06+D3(BJ)": 0.26}, {"member": "Ta", "note": "A reacted structure lies 1.1 eV lower in r²SCAN+rVV10. In rev-vdW-DF2 its lone adatom is another, from a wider search. Its own record lists doubts.", "r²SCAN+rVV10": -0.2, "PBEsol": -0.36, "rev-vdW-DF2": -0.26, "HSE06+D3(BJ)": -0.08}, {"member": "Ti", "note": "Its flat form's atoms differ in height by 1.3 Å, so that form isn't a level layer. A reacted structure lies 0.8 eV lower in r²SCAN+rVV10. Its own record lists doubts.", "r²SCAN+rVV10": -0.41, "PBEsol": -0.48, "rev-vdW-DF2": -0.5, "HSE06+D3(BJ)": -0.12}, {"member": "W", "note": "A reacted structure lies 0.7 eV lower in r²SCAN+rVV10. Its own record lists doubts.", "r²SCAN+rVV10": 0.16, "PBEsol": -0.12, "HSE06+D3(BJ)": 0.33}, {"member": "Zn", "note": "Its own record lists doubts.", "r²SCAN+rVV10": 0.2, "PBEsol": 0.08, "rev-vdW-DF2": 0.01, "HSE06+D3(BJ)": 0.16}], "agreement": {"margin": 0.04, "all methods": {"on_each_member's_sign": {"agree": 11, "disagree": 5, "too_close_to_tell": 7}, "on_each_pair's_order": {"agree": 170, "disagree": 52, "too_close_to_tell": 31}}, "HSE06+D3(BJ) against r²SCAN+rVV10": {"on_each_member's_sign": {"agree": 18, "disagree": 1, "too_close_to_tell": 4}, "on_each_pair's_order": {"agree": 208, "disagree": 18, "too_close_to_tell": 27}, "mean_difference": 0.125, "mean_absolute_difference_as_percent_of_the_mean_size": 39.8, "mean_absolute_difference_in_changes_between_members_as_percent_of_their_mean_size": 33.3}, "PBEsol against r²SCAN+rVV10": {"on_each_member's_sign": {"agree": 12, "disagree": 2, "too_close_to_tell": 7}, "on_each_pair's_order": {"agree": 167, "disagree": 20, "too_close_to_tell": 23}, "mean_difference": -0.197, "mean_absolute_difference_as_percent_of_the_mean_size": 60.8, "mean_absolute_difference_in_changes_between_members_as_percent_of_their_mean_size": 55.7}, "rev-vdW-DF2 against r²SCAN+rVV10": {"on_each_member's_sign": {"agree": 15, "disagree": 0, "too_close_to_tell": 6}, "on_each_pair's_order": {"agree": 165, "disagree": 8, "too_close_to_tell": 37}, "mean_difference": -0.0919, "mean_absolute_difference_as_percent_of_the_mean_size": 39.8, "mean_absolute_difference_in_changes_between_members_as_percent_of_their_mean_size": 39.6}}}, {"quantity": "energy per atom over the bulk metal, in eV", "methods_and_checks": ["Slab DFT in our DFT code, on the lowest flat and heaped clusters that a search with learned potentials and DFT found. Each semilocal method relaxed those, and any hybrid's or VASP's values are single points. A positive binding is a gain. One that breaks or much stretches a bond of the slab counts as reacted, and is used only where no other was found, or where most clusters react. A cluster is heaped if an atom sits on top of others, or stands over 1.2 Å above one and clearly further from the slab, so an upright one counts. Any other is called flat, and can be tilted, puckered or even three-dimensional. Either may be a saddle. This method missed our own marks against measurements. In r²SCAN+rVV10, dimers' binding on metals had a median error of 47% (0.09 eV; always guessing the measured median gives 34%), too strong in 6 of 14, with the right sign in 10 of 11 changes over 0.1 eV. Lone atoms' binding, nearly all on metals, had a median error of 26% (0.53 eV; always guessing the measured median gives 15%), too strong in 21 of 26, with the right sign in 48 of 62 changes over 0.1 eV. Whether the flat cluster of six is the lower gave the observed wetting in 50 of 59 pairs, and wrongly said 'wets' in 9 and 'does not wet' in 0, while guessing that metals alone are wetted gets 50. No nitride, silica or passivated face was among these. The search can miss a form's lowest cluster, and the slab, its mesh or a sheet's cell can be too small. A search of twice the effort from another seed, on 25 random pairs whose surface mostly stays intact, ended over 0.1 eV lower for 8 of 129 structures and as much higher for 1 (by at most 1.2 eV, or 11% of that one's binding against free atoms). It found 6 forms that the first hadn't, and missed 3. With a denser mesh (and a metal one layer thicker) or a wider sheet, the binding per atom of 12 clusters of four against free atoms moved by at most 0.09 eV (2%). Heaped less flat moved by at most 0.11 eV (10% of its mean size), but for one case whose new search missed the lowest heap, by 2.0 eV."], "members": [{"member": "Ag", "note": "In PBEsol its lone adatom is another, from a wider search. Its own record lists doubts.", "r²SCAN+rVV10": 0.29, "PBEsol": 0.38, "rev-vdW-DF2": 0.29}, {"member": "Al", "note": "In rev-vdW-DF2 its lone adatom is another, from a wider search. Its own record lists doubts.", "r²SCAN+rVV10": -0.19, "PBEsol": 0.04, "rev-vdW-DF2": -0.11}, {"member": "Au", "note": "Its own record lists doubts.", "r²SCAN+rVV10": 0.01, "PBEsol": 0.08, "rev-vdW-DF2": -0.02}, {"member": "Co", "note": "The cluster that the energies use lies wholly beneath the slab's top layer, so they say nothing of how the metal binds to this surface or wets it. A reacted structure lies 0.9 eV lower in r²SCAN+rVV10. Its own record lists doubts.", "r²SCAN+rVV10": 0.52, "rev-vdW-DF2": 0.54}, {"member": "Cu", "note": "Its heaped form reaches 2.4 Å deeper than the flat one, into the surface or a hollow of it, and so isn't a mound on top. In HSE06+D3(BJ) a structure is from another search. Its own record lists doubts.", "r²SCAN+rVV10": 0.6, "PBEsol": 0.68, "rev-vdW-DF2": 0.6}, {"member": "Ir", "note": "The surface reacts, and a lower structure may well have been missed.", "r²SCAN+rVV10": 0.12, "rev-vdW-DF2": 0.25}, {"member": "Mg", "note": "In PBEsol and rev-vdW-DF2 a structure is from another search. Its own record lists doubts.", "r²SCAN+rVV10": -0.34, "PBEsol": -0.11, "rev-vdW-DF2": -0.19}, {"member": "Mo", "note": "Its own record lists doubts.", "r²SCAN+rVV10": 1.43, "PBEsol": 1.6, "rev-vdW-DF2": 1.66}, {"member": "Nb", "note": "A reacted structure lies 0.6 eV lower in r²SCAN+rVV10. In rev-vdW-DF2 its lone adatom is another, from a wider search. Its own record lists doubts.", "r²SCAN+rVV10": 0.98, "PBEsol": 1.18, "rev-vdW-DF2": 1.26}, {"member": "Pd", "note": "Its own record lists doubts.", "r²SCAN+rVV10": 0.1, "PBEsol": -0.14, "rev-vdW-DF2": 0.1}, {"member": "Pt", "note": "The cluster that the energies use lies wholly beneath the slab's top layer, so they say nothing of how the metal binds to this surface or wets it. The surface reacts, and a lower structure may well have been missed.", "r²SCAN+rVV10": -0.89, "PBEsol": -1.06, "rev-vdW-DF2": -0.75}, {"member": "Re", "note": "The cluster that the energies use lies wholly beneath the slab's top layer, so they say nothing of how the metal binds to this surface or wets it. The surface reacts, and a lower structure may well have been missed.", "r²SCAN+rVV10": 1.22, "PBEsol": 0.88}, {"member": "Rh", "note": "The cluster that the energies use lies wholly beneath the slab's top layer, so they say nothing of how the metal binds to this surface or wets it. In PBEsol its lone adatom is another, from a wider search. The surface reacts, and a lower structure may well have been missed.", "r²SCAN+rVV10": 0.05, "PBEsol": -0.34, "rev-vdW-DF2": 0.06}, {"member": "Ru", "note": "The cluster that the energies use lies wholly beneath the slab's top layer, so they say nothing of how the metal binds to this surface or wets it. The surface reacts, and a lower structure may well have been missed.", "r²SCAN+rVV10": -0.03, "PBEsol": -0.25, "rev-vdW-DF2": 0.16}, {"member": "Ta", "note": "A reacted structure lies 1.1 eV lower in r²SCAN+rVV10. In rev-vdW-DF2 its lone adatom is another, from a wider search. Its own record lists doubts.", "r²SCAN+rVV10": 1.64, "PBEsol": 1.72, "rev-vdW-DF2": 1.81}, {"member": "Ti", "note": "Its flat form's atoms differ in height by 1.3 Å, so that form isn't a level layer. A reacted structure lies 0.8 eV lower in r²SCAN+rVV10. Its own record lists doubts.", "r²SCAN+rVV10": 0.2, "PBEsol": 0.32, "rev-vdW-DF2": 0.47}, {"member": "W", "note": "A reacted structure lies 0.7 eV lower in r²SCAN+rVV10. Its own record lists doubts.", "r²SCAN+rVV10": 2.34, "PBEsol": 2.35, "rev-vdW-DF2": 2.37}, {"member": "Zn", "note": "Its own record lists doubts.", "r²SCAN+rVV10": -0.02, "PBEsol": 0.11, "rev-vdW-DF2": 0.02}], "agreement": {"margin": 0.04, "all methods": {"on_each_member's_sign": {"agree": 12, "disagree": 3, "too_close_to_tell": 3}, "on_each_pair's_order": {"agree": 130, "disagree": 15, "too_close_to_tell": 6}}, "rev-vdW-DF2 against r²SCAN+rVV10": {"on_each_member's_sign": {"agree": 14, "disagree": 0, "too_close_to_tell": 3}, "on_each_pair's_order": {"agree": 125, "disagree": 3, "too_close_to_tell": 8}, "mean_difference": 0.101, "mean_absolute_difference_as_percent_of_the_mean_size": 18.2, "mean_absolute_difference_in_changes_between_members_as_percent_of_their_mean_size": 13.6}, "PBEsol against r²SCAN+rVV10": {"on_each_member's_sign": {"agree": 10, "disagree": 2, "too_close_to_tell": 4}, "on_each_pair's_order": {"agree": 104, "disagree": 10, "too_close_to_tell": 6}, "mean_difference": 0.00313, "mean_absolute_difference_as_percent_of_the_mean_size": 26.8, "mean_absolute_difference_in_changes_between_members_as_percent_of_their_mean_size": 24.4}}}, {"quantity": "heaped less flat, for the whole cluster (positive if flat is lower), in eV", "methods_and_checks": ["Slab DFT in our DFT code, on the lowest flat and heaped clusters that a search with learned potentials and DFT found. Each semilocal method relaxed those, and any hybrid's or VASP's values are single points. A positive binding is a gain. One that breaks or much stretches a bond of the slab counts as reacted, and is used only where no other was found, or where most clusters react. A cluster is heaped if an atom sits on top of others, or stands over 1.2 Å above one and clearly further from the slab, so an upright one counts. Any other is called flat, and can be tilted, puckered or even three-dimensional. Either may be a saddle. This method missed our own marks against measurements. In r²SCAN+rVV10, dimers' binding on metals had a median error of 47% (0.09 eV; always guessing the measured median gives 34%), too strong in 6 of 14, with the right sign in 10 of 11 changes over 0.1 eV. Lone atoms' binding, nearly all on metals, had a median error of 26% (0.53 eV; always guessing the measured median gives 15%), too strong in 21 of 26, with the right sign in 48 of 62 changes over 0.1 eV. Whether the flat cluster of six is the lower gave the observed wetting in 50 of 59 pairs, and wrongly said 'wets' in 9 and 'does not wet' in 0, while guessing that metals alone are wetted gets 50. No nitride, silica or passivated face was among these. The search can miss a form's lowest cluster, and the slab, its mesh or a sheet's cell can be too small. A search of twice the effort from another seed, on 25 random pairs whose surface mostly stays intact, ended over 0.1 eV lower for 8 of 129 structures and as much higher for 1 (by at most 1.2 eV, or 11% of that one's binding against free atoms). It found 6 forms that the first hadn't, and missed 3. With a denser mesh (and a metal one layer thicker) or a wider sheet, the binding per atom of 12 clusters of four against free atoms moved by at most 0.09 eV (2%). Heaped less flat moved by at most 0.11 eV (10% of its mean size), but for one case whose new search missed the lowest heap, by 2.0 eV."], "members": [{"member": "Co", "note": "The cluster that the energies use lies wholly beneath the slab's top layer, so they say nothing of how the metal binds to this surface or wets it. A reacted structure lies 0.9 eV lower in r²SCAN+rVV10. Its own record lists doubts.", "r²SCAN+rVV10": 1.36, "rev-vdW-DF2": 1.27, "HSE06+D3(BJ)": 0.88}, {"member": "Cu", "note": "Its heaped form reaches 2.4 Å deeper than the flat one, into the surface or a hollow of it, and so isn't a mound on top. In HSE06+D3(BJ) a structure is from another search. Its own record lists doubts.", "r²SCAN+rVV10": 0.3, "PBEsol": -0.07, "rev-vdW-DF2": 0.38, "HSE06+D3(BJ)": 0.3}, {"member": "Mg", "note": "In PBEsol and rev-vdW-DF2 a structure is from another search. Its own record lists doubts.", "r²SCAN+rVV10": 1.79, "PBEsol": 1.35, "HSE06+D3(BJ)": 1.5}, {"member": "Mn", "note": "Its heaped form reaches 2.7 Å deeper than the flat one, into the surface or a hollow of it, and so isn't a mound on top. In HSE06+D3(BJ) a structure is from another search. Its own record lists doubts.", "r²SCAN+rVV10": 0.8, "PBEsol": 0.54, "rev-vdW-DF2": 0.65, "HSE06+D3(BJ)": 1.02}, {"member": "Mo", "note": "Its own record lists doubts.", "r²SCAN+rVV10": 1.3, "PBEsol": 1.08, "rev-vdW-DF2": 1.02, "HSE06+D3(BJ)": 1.14}, {"member": "Pd", "note": "Its own record lists doubts.", "r²SCAN+rVV10": 0.76, "PBEsol": 0.82, "rev-vdW-DF2": 0.7, "HSE06+D3(BJ)": 0.77}, {"member": "W", "note": "A reacted structure lies 0.7 eV lower in r²SCAN+rVV10. Its own record lists doubts.", "r²SCAN+rVV10": 1.53, "PBEsol": 1.36, "rev-vdW-DF2": 1.33, "HSE06+D3(BJ)": 1.4}], "agreement": {"margin": 0.05, "all methods": {"on_each_member's_sign": {"agree": 6, "disagree": 1}, "on_each_pair's_order": {"agree": 17, "disagree": 3, "too_close_to_tell": 1}}, "HSE06+D3(BJ) against r²SCAN+rVV10": {"on_each_member's_sign": {"agree": 7, "disagree": 0}, "on_each_pair's_order": {"agree": 18, "disagree": 2, "too_close_to_tell": 1}, "mean_difference": -0.119, "mean_absolute_difference_as_percent_of_the_mean_size": 16.5, "mean_absolute_difference_in_changes_between_members_as_percent_of_their_mean_size": 43.5}, "rev-vdW-DF2 against r²SCAN+rVV10": {"on_each_member's_sign": {"agree": 6, "disagree": 0}, "on_each_pair's_order": {"agree": 14, "disagree": 0, "too_close_to_tell": 1}, "mean_difference": -0.117, "mean_absolute_difference_as_percent_of_the_mean_size": 14.2, "mean_absolute_difference_in_changes_between_members_as_percent_of_their_mean_size": 27.0}, "PBEsol against r²SCAN+rVV10": {"on_each_member's_sign": {"agree": 5, "disagree": 1}, "on_each_pair's_order": {"agree": 13, "disagree": 0, "too_close_to_tell": 2}, "mean_difference": -0.233, "mean_absolute_difference_as_percent_of_the_mean_size": 23.5, "mean_absolute_difference_in_changes_between_members_as_percent_of_their_mean_size": 30.6}}}]}